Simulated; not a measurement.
{"formula": "Mn2Al5Ge5", "space_group": "Cmcm", "property": "magnetic ground state among collinear orders", "method": {"name": "r²SCAN", "program": "dft", "known_error": "On metals of V to Ni other than oxides and halides in our tests, it told rightly whether a magnet has a net moment or is an antiferromagnet in 82 of 96, made strong magnets' net moments 14% too large on average, and gave moments to 13 of 22 that have no magnetic order. Its competing phases and elements may have used any of our builds. Put on one zero, their energies agreed within 0.13 meV per atom in nine of ten, but about one magnetic run in fifty ended in another state."}, "notes": ["The moments are spins alone, and a site's is that within a sphere whose radius is about 0.4 of its atom's shortest bond.", "A label such as Al3 counts that element's sites, in the structure's order.", "Plain r²SCAN's moments in the antiferromagnetic metals that we tested were about right where the measured ones are large, but 1 to 2 μB too high where those are about 2 μB or less. Plain r²SCAN also gives moments, small or large, to many metals that have no magnetic order."], "caution": "Some of these results are doubtful; see the notes after them.", "structure": {"cell": {"a": 5.402, "b": 12.721, "c": 11.461}, "sites": [["Mn", "8g", 0.2499, 0.1035, 0.25], ["Al", "4c", 0, 0.2831, 0.25], ["Al", "8f", 0, 0.0458, 0.6279], ["Al", "8f", 0, 0.3333, 0.5502], ["Ge", "4c", 0, 0.7768, 0.25], ["Ge", "8f", 0, 0.1565, 0.0601], ["Ge", "8f", 0, 0.4617, 0.1316]], "relaxed_in": "r²SCAN", "starting_structure": "a guess, made by putting other elements into another crystal's structure, and relaxing or resizing it with learned potentials"}, "values": {"magnetic_order": "antiferromagnetic", "kind_of_order_is_decided_in_this_method": true, "net_moment_μB_per_formula_unit": 0.0, "site_moments_μB": {"Mn": [2.98, -2.98], "Al3": [0.03, -0.03], "Ge2": [0.03, -0.03], "Ge3": [0.03, -0.03]}, "list_of_orders": [{"order": "the ground state's order (spins opposed in none of the Mn–Mn pairs at 2.68 Å, none at 2.70 Å and all at 6.34 Å)", "energy_meV_per_magnetic_atom": -16.7}, {"order": "spins opposed in none of the Mn–Mn pairs at 2.68 Å, none at 2.70 Å and 3/4 at 6.34 Å", "energy_meV_per_magnetic_atom": -1.2}, {"order": "parallel spins", "energy_meV_per_magnetic_atom": 0}, {"order": "spins opposed in none of the Mn–Mn pairs at 2.68 Å, none at 2.70 Å and half at 6.34 Å", "energy_meV_per_magnetic_atom": 7.1}, {"order": "spins opposed in all of the Mn–Mn pairs at 2.68 Å, none at 2.70 Å and 1/4 at 6.34 Å", "energy_meV_per_magnetic_atom": 141}]}, "ground_state": {"method": "r²SCAN", "program": "dft", "energy_above_hull_meV_per_atom": 115}, "notes_on_the_results": {"notes": ["By their coarse meshes of k-points, the list's energies can be several meV off.", "Spins are parallel out to 5.40 Å, and opposed in all of the Mn–Mn pairs at 6.31 Å and in all at 6.36 Å. The spins form (010) layers 2.6 to 3.7 Å apart, two up and two down.", "This is the lowest state found from 17 collinear starts. The list's distances and energies, per Mn, are from rougher runs with fewer k-points, on the structure relaxed from parallel spins. With the two compared states relaxed and with the full k-points, this state lies 18.4 meV per Mn below parallel spins. The list leaves out further states, from +24 up."]}}